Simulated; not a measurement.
{"series": "The cleavage of zinc-blende crystals on (1 0 0)", "what_changes": "the crystal", "about": "These values are gathered from the members' own records, and the series may have further members that aren't given here. A pair of members is compared in the methods that have both. The methods disagree on it if two put it in opposite orders, each by more than any stated margin, and it's otherwise too close to tell if one is within that margin. Signs are counted likewise. A percentage is null where the mean size is within the margin. Agreement between methods doesn't show that they're right.", "quantities": [{"quantity": "the lowest relaxed work of separation, in J/m²", "methods_and_checks": ["The work of separation is the energy to part the crystal at a cut, per unit area, and so is the sum of the two new faces' energies. The rigid one moves the two sides apart with no atom relaxed, and the traction is its slope with the opening. r²SCAN relaxed a member in VASP 6.6.1 (a patched build), and any other functional is a single point on its structures, strained to its own lattice but for HSE06 and r²SCAN+rVV10. On the cases calculated so far, the main method missed its check against published measurements, most of them taken from abstracts or at second hand: Griffith's toughness was off by 31% (0.18 MPa√m) at the median of 37 measured planes of brittle crystals, and too low in 25, and the order was right in 92% of the pairs whose measurements differ by over 30%. The plane of lowest toughness was one that is seen to cleave most readily in 36 of 47 crystals."], "members": [{"member": "BeSe", "note": "The narrow slab relaxed without the dipole correction, though its faces' levels differ by 2.5 eV. With it its ions would move a little, and those levels with them. The cut's two faces differ, and charge or a field can pass between them through so thin a slab. The work may then depend on its thickness. The rigid cut has no gap, as is usual for a polar cut, whose work may be much lower with a stepped cut in a larger cell than was searched.", "r2SCAN": 1.882, "PBEsol": 2.02, "r2SCAN+rVV10": 2.17, "HSE06": 1.856}, {"member": "BeTe", "note": "The narrow slab relaxed without the dipole correction, though its faces' levels differ by 2.7 eV. With it its ions would move a little, and those levels with them. Even in the plane's own cell, the clean faces are a reconstruction that the search found, and which may need heat to form. Relaxed as they were cut, their work without spin is 0.61 J/m², or 18%, higher. The cut's two faces differ, and charge or a field can pass between them through so thin a slab. The work may then depend on its thickness. The rigid cut has no gap, as is usual for a polar cut, whose work may be much lower with a stepped cut in a larger cell than was searched.", "r2SCAN": 1.509, "PBEsol": 1.667, "r2SCAN+rVV10": 1.763, "HSE06": 1.509}, {"member": "BN", "note": "The narrow slab relaxed without the dipole correction, though its faces' levels differ by 1.4 eV. With it its ions would move a little, and those levels with them. The cut's two faces differ, and charge or a field can pass between them through so thin a slab. The work may then depend on its thickness. The rigid cut has no gap, as is usual for a polar cut, whose work may be much lower with a stepped cut in a larger cell than was searched.", "r2SCAN": 9.59, "PBEsol": 10.06, "r2SCAN+rVV10": 10.3, "HSE06": 9.95}, {"member": "BP", "note": "The narrow slab relaxed without the dipole correction, though its faces' levels differ by 2.0 eV. With it its ions would move a little, and those levels with them. The cut's two faces differ, and charge or a field can pass between them through so thin a slab. The work may then depend on its thickness. The rigid cut has no gap, as is usual for a polar cut, whose work may be much lower with a stepped cut in a larger cell than was searched. The wider slab relaxed without the dipole correction, though its faces' levels differ by 1.6 eV. With it its ions would move a little, and those levels with them.", "r2SCAN": 4.84, "PBEsol": 4.74, "r2SCAN+rVV10": 5.27, "HSE06": 4.99}, {"member": "AlN", "note": "HSE06 ended with another total moment than r²SCAN's, so its value may be another state's. The narrow slab relaxed without the dipole correction, though its faces' levels differ by 1.8 eV. With it its ions would move a little, and those levels with them. The cut's two faces differ, and charge or a field can pass between them through so thin a slab. The work may then depend on its thickness. The rigid cut has no gap, as is usual for a polar cut, whose work may be much lower with a stepped cut in a larger cell than was searched.", "r2SCAN": 7.96, "PBEsol": 7.56, "r2SCAN+rVV10": 8.4, "HSE06": 7.69}, {"member": "AlP", "note": "From either of two starts, a single point for PBEsol's value kept under half the moments of the state that it repeats, so it may be another magnetic state's. The narrow slab relaxed without the dipole correction, though its faces' levels differ by 1.8 eV. With it its ions would move a little, and those levels with them. The cut's two faces differ, and charge or a field can pass between them through so thin a slab. The work may then depend on its thickness. The rigid cut has no gap, as is usual for a polar cut, whose work may be much lower with a stepped cut in a larger cell than was searched.", "r2SCAN": 3.03, "PBEsol": 2.79, "r2SCAN+rVV10": 3.28, "HSE06": 2.92}, {"member": "AlSb", "note": "The narrow slab relaxed without the dipole correction, though its faces' levels differ by 1.6 eV. With it its ions would move a little, and those levels with them. Even in the plane's own cell, the clean faces are a reconstruction that the search found, and which may need heat to form. Relaxed as they were cut, their work without spin is 0.35 J/m², or 12%, higher. The cut's two faces differ, and charge or a field can pass between them through so thin a slab. The work may then depend on its thickness. The rigid cut has no gap, as is usual for a polar cut, whose work may be much lower with a stepped cut in a larger cell than was searched.", "r2SCAN": 1.76, "PBEsol": 1.605, "r2SCAN+rVV10": 1.963, "HSE06": 1.699}, {"member": "SiC", "note": "The cut's two faces differ, and charge or a field can pass between them through so thin a slab. The work may then depend on its thickness. The rigid cut has no gap, as is usual for a polar cut, whose work may be much lower with a stepped cut in a larger cell than was searched. The grid moves Bader's charges by up to 0.18 e among a slab's like atoms, so their mean is given, and a smaller charge means nothing.", "r2SCAN": 6.98, "PBEsol": 6.8, "r2SCAN+rVV10": 7.43, "HSE06": 7.11}, {"member": "ZnTe", "note": "The narrow slab relaxed without the dipole correction, though its faces' levels differ by 2.2 eV. With it its ions would move a little, and those levels with them. Even in the plane's own cell, the clean faces are a reconstruction that the search found, and which may need heat to form. Relaxed as they were cut, their work without spin is 0.38 J/m², or 15%, higher. The cut's two faces differ, and charge or a field can pass between them through so thin a slab. The work may then depend on its thickness. The rigid cut has no gap, as is usual for a polar cut, whose work may be much lower with a stepped cut in a larger cell than was searched.", "r2SCAN": 0.912, "PBEsol": 0.923, "r2SCAN+rVV10": 1.129, "HSE06": 0.826}, {"member": "GaAs", "note": "From either of two starts, a single point for PBEsol's value kept under half the moments of the state that it repeats, so it may be another magnetic state's. The narrow slab relaxed without the dipole correction, though its faces' levels differ by 1.5 eV. With it its ions would move a little, and those levels with them. The cut's two faces differ, and charge or a field can pass between them through so thin a slab. The work may then depend on its thickness. The rigid cut has no gap, as is usual for a polar cut, whose work may be much lower with a stepped cut in a larger cell than was searched.", "r2SCAN": 1.929, "PBEsol": 1.804, "r2SCAN+rVV10": 2.19, "HSE06": 1.834}, {"member": "CdSe", "note": "From either of two starts, a single point for PBEsol's value kept under half the moments of the state that it repeats, so it may be another magnetic state's. The narrow slab relaxed without the dipole correction, though its faces' levels differ by 2.7 eV. With it its ions would move a little, and those levels with them. The cut's two faces differ, and charge or a field can pass between them through so thin a slab. The work may then depend on its thickness. The rigid cut has no gap, as is usual for a polar cut, whose work may be much lower with a stepped cut in a larger cell than was searched.", "r2SCAN": 0.939, "PBEsol": 0.879, "r2SCAN+rVV10": 1.131, "HSE06": 0.868}, {"member": "CdTe", "note": "From either of two starts, a single point for PBEsol's value kept under half the moments of the state that it repeats, so it may be another magnetic state's. The narrow slab relaxed without the dipole correction, though its faces' levels differ by 2.0 eV. With it its ions would move a little, and those levels with them. Even in the plane's own cell, the clean faces are a reconstruction that the search found, and which may need heat to form. Relaxed as they were cut, their work without spin is 0.27 J/m², or 13%, higher. The cut's two faces differ, and charge or a field can pass between them through so thin a slab. The work may then depend on its thickness. The rigid cut has no gap, as is usual for a polar cut, whose work may be much lower with a stepped cut in a larger cell than was searched.", "r2SCAN": 0.707, "PBEsol": 0.705, "r2SCAN+rVV10": 0.885, "HSE06": 0.651}, {"member": "InP", "note": "From either of two starts, a single point for PBEsol's value kept under half the moments of the state that it repeats, so it may be another magnetic state's. Even in the plane's own cell, the clean faces are a reconstruction that the search found, and which may need heat to form. Relaxed as they were cut, their work without spin is 0.65 J/m², or 21%, higher. The cut's two faces differ, and charge or a field can pass between them through so thin a slab. The work may then depend on its thickness. The rigid cut has no gap, as is usual for a polar cut, whose work may be much lower with a stepped cut in a larger cell than was searched.", "r2SCAN": 1.924, "PBEsol": 1.819, "r2SCAN+rVV10": 2.16, "HSE06": 1.859}, {"member": "InAs", "note": "From either of two starts, a single point for PBEsol's value kept under half the moments of the state that it repeats, so it may be another magnetic state's. Even in the plane's own cell, the clean faces are a reconstruction that the search found, and which may need heat to form. Relaxed as they were cut, their work without spin is 0.41 J/m², or 16%, higher. The cut's two faces differ, and charge or a field can pass between them through so thin a slab. The work may then depend on its thickness. The rigid cut has no gap, as is usual for a polar cut, whose work may be much lower with a stepped cut in a larger cell than was searched.", "r2SCAN": 1.489, "PBEsol": 1.4, "r2SCAN+rVV10": 1.712, "HSE06": 1.422}], "agreement": {"margin": 0.03, "all methods": {"on_each_member's_sign": {"agree": 14, "disagree": 0}, "on_each_pair's_order": {"agree": 85, "disagree": 4, "too_close_to_tell": 2}}, "PBEsol against r2SCAN": {"on_each_member's_sign": {"agree": 14, "disagree": 0}, "on_each_pair's_order": {"agree": 85, "disagree": 3, "too_close_to_tell": 3}, "mean_difference": -0.0485, "mean_absolute_difference_as_percent_of_the_mean_size": 4.9, "mean_absolute_difference_in_changes_between_members_as_percent_of_their_mean_size": 7.3}, "r2SCAN+rVV10 against r2SCAN": {"on_each_member's_sign": {"agree": 14, "disagree": 0}, "on_each_pair's_order": {"agree": 86, "disagree": 0, "too_close_to_tell": 5}, "mean_difference": 0.309, "mean_absolute_difference_as_percent_of_the_mean_size": 9.5, "mean_absolute_difference_in_changes_between_members_as_percent_of_their_mean_size": 4.9}, "HSE06 against r2SCAN": {"on_each_member's_sign": {"agree": 14, "disagree": 0}, "on_each_pair's_order": {"agree": 86, "disagree": 0, "too_close_to_tell": 5}, "mean_difference": -0.0191, "mean_absolute_difference_as_percent_of_the_mean_size": 3.4, "mean_absolute_difference_in_changes_between_members_as_percent_of_their_mean_size": 5.0}}}, {"quantity": "the rigid work of separation, in J/m²", "methods_and_checks": ["The work of separation is the energy to part the crystal at a cut, per unit area, and so is the sum of the two new faces' energies. The rigid one moves the two sides apart with no atom relaxed, and the traction is its slope with the opening. r²SCAN relaxed a member in VASP 6.6.1 (a patched build), and any other functional is a single point on its structures, strained to its own lattice but for HSE06 and r²SCAN+rVV10. On the cases calculated so far, the main method missed its check against published measurements, most of them taken from abstracts or at second hand: Griffith's toughness was off by 31% (0.18 MPa√m) at the median of 37 measured planes of brittle crystals, and too low in 25, and the order was right in 92% of the pairs whose measurements differ by over 30%. The plane of lowest toughness was one that is seen to cleave most readily in 36 of 47 crystals."], "members": [{"member": "BeSe", "note": "The narrow slab relaxed without the dipole correction, though its faces' levels differ by 2.5 eV. With it its ions would move a little, and those levels with them. The cut's two faces differ, and charge or a field can pass between them through so thin a slab. The work may then depend on its thickness. The rigid cut has no gap, as is usual for a polar cut, whose work may be much lower with a stepped cut in a larger cell than was searched.", "r2SCAN": 5.15, "PBEsol": 5.08, "r2SCAN+rVV10": 5.4}, {"member": "BeTe", "note": "The narrow slab relaxed without the dipole correction, though its faces' levels differ by 2.7 eV. With it its ions would move a little, and those levels with them. Even in the plane's own cell, the clean faces are a reconstruction that the search found, and which may need heat to form. Relaxed as they were cut, their work without spin is 0.61 J/m², or 18%, higher. The cut's two faces differ, and charge or a field can pass between them through so thin a slab. The work may then depend on its thickness. The rigid cut has no gap, as is usual for a polar cut, whose work may be much lower with a stepped cut in a larger cell than was searched.", "r2SCAN": 3.65, "PBEsol": 3.7, "r2SCAN+rVV10": 3.88}, {"member": "BN", "note": "The narrow slab relaxed without the dipole correction, though its faces' levels differ by 1.4 eV. With it its ions would move a little, and those levels with them. The cut's two faces differ, and charge or a field can pass between them through so thin a slab. The work may then depend on its thickness. The rigid cut has no gap, as is usual for a polar cut, whose work may be much lower with a stepped cut in a larger cell than was searched.", "r2SCAN": 18.91, "PBEsol": 18.58, "r2SCAN+rVV10": 19.49}, {"member": "BP", "note": "The narrow slab relaxed without the dipole correction, though its faces' levels differ by 2.0 eV. With it its ions would move a little, and those levels with them. The cut's two faces differ, and charge or a field can pass between them through so thin a slab. The work may then depend on its thickness. The rigid cut has no gap, as is usual for a polar cut, whose work may be much lower with a stepped cut in a larger cell than was searched. The wider slab relaxed without the dipole correction, though its faces' levels differ by 1.6 eV. With it its ions would move a little, and those levels with them.", "r2SCAN": 7.8, "PBEsol": 8.01, "r2SCAN+rVV10": 8.2}, {"member": "AlN", "note": "HSE06 ended with another total moment than r²SCAN's, so its value may be another state's. The narrow slab relaxed without the dipole correction, though its faces' levels differ by 1.8 eV. With it its ions would move a little, and those levels with them. The cut's two faces differ, and charge or a field can pass between them through so thin a slab. The work may then depend on its thickness. The rigid cut has no gap, as is usual for a polar cut, whose work may be much lower with a stepped cut in a larger cell than was searched.", "r2SCAN": 11.72, "PBEsol": 11.52, "r2SCAN+rVV10": 12.14}, {"member": "AlP", "note": "From either of two starts, a single point for PBEsol's value kept under half the moments of the state that it repeats, so it may be another magnetic state's. The narrow slab relaxed without the dipole correction, though its faces' levels differ by 1.8 eV. With it its ions would move a little, and those levels with them. The cut's two faces differ, and charge or a field can pass between them through so thin a slab. The work may then depend on its thickness. The rigid cut has no gap, as is usual for a polar cut, whose work may be much lower with a stepped cut in a larger cell than was searched.", "r2SCAN": 5.38, "PBEsol": 5.08, "r2SCAN+rVV10": 5.61}, {"member": "AlSb", "note": "The narrow slab relaxed without the dipole correction, though its faces' levels differ by 1.6 eV. With it its ions would move a little, and those levels with them. Even in the plane's own cell, the clean faces are a reconstruction that the search found, and which may need heat to form. Relaxed as they were cut, their work without spin is 0.35 J/m², or 12%, higher. The cut's two faces differ, and charge or a field can pass between them through so thin a slab. The work may then depend on its thickness. The rigid cut has no gap, as is usual for a polar cut, whose work may be much lower with a stepped cut in a larger cell than was searched.", "r2SCAN": 3.16, "PBEsol": 3.05, "r2SCAN+rVV10": 3.36}, {"member": "SiC", "note": "The cut's two faces differ, and charge or a field can pass between them through so thin a slab. The work may then depend on its thickness. The rigid cut has no gap, as is usual for a polar cut, whose work may be much lower with a stepped cut in a larger cell than was searched. The grid moves Bader's charges by up to 0.18 e among a slab's like atoms, so their mean is given, and a smaller charge means nothing.", "r2SCAN": 10.69, "PBEsol": 10.6, "r2SCAN+rVV10": 11.12}, {"member": "ZnTe", "note": "The narrow slab relaxed without the dipole correction, though its faces' levels differ by 2.2 eV. With it its ions would move a little, and those levels with them. Even in the plane's own cell, the clean faces are a reconstruction that the search found, and which may need heat to form. Relaxed as they were cut, their work without spin is 0.38 J/m², or 15%, higher. The cut's two faces differ, and charge or a field can pass between them through so thin a slab. The work may then depend on its thickness. The rigid cut has no gap, as is usual for a polar cut, whose work may be much lower with a stepped cut in a larger cell than was searched.", "r2SCAN": 2.75, "PBEsol": 2.72, "r2SCAN+rVV10": 2.98}, {"member": "GaAs", "note": "From either of two starts, a single point for PBEsol's value kept under half the moments of the state that it repeats, so it may be another magnetic state's. The narrow slab relaxed without the dipole correction, though its faces' levels differ by 1.5 eV. With it its ions would move a little, and those levels with them. The cut's two faces differ, and charge or a field can pass between them through so thin a slab. The work may then depend on its thickness. The rigid cut has no gap, as is usual for a polar cut, whose work may be much lower with a stepped cut in a larger cell than was searched.", "r2SCAN": 3.72, "PBEsol": 3.54, "r2SCAN+rVV10": 4.0}, {"member": "CdSe", "note": "From either of two starts, a single point for PBEsol's value kept under half the moments of the state that it repeats, so it may be another magnetic state's. The narrow slab relaxed without the dipole correction, though its faces' levels differ by 2.7 eV. With it its ions would move a little, and those levels with them. The cut's two faces differ, and charge or a field can pass between them through so thin a slab. The work may then depend on its thickness. The rigid cut has no gap, as is usual for a polar cut, whose work may be much lower with a stepped cut in a larger cell than was searched.", "r2SCAN": 2.9, "PBEsol": 2.91, "r2SCAN+rVV10": 3.17}, {"member": "CdTe", "note": "From either of two starts, a single point for PBEsol's value kept under half the moments of the state that it repeats, so it may be another magnetic state's. The narrow slab relaxed without the dipole correction, though its faces' levels differ by 2.0 eV. With it its ions would move a little, and those levels with them. Even in the plane's own cell, the clean faces are a reconstruction that the search found, and which may need heat to form. Relaxed as they were cut, their work without spin is 0.27 J/m², or 13%, higher. The cut's two faces differ, and charge or a field can pass between them through so thin a slab. The work may then depend on its thickness. The rigid cut has no gap, as is usual for a polar cut, whose work may be much lower with a stepped cut in a larger cell than was searched.", "r2SCAN": 2.28, "PBEsol": 2.29, "r2SCAN+rVV10": 2.48}, {"member": "InP", "note": "From either of two starts, a single point for PBEsol's value kept under half the moments of the state that it repeats, so it may be another magnetic state's. Even in the plane's own cell, the clean faces are a reconstruction that the search found, and which may need heat to form. Relaxed as they were cut, their work without spin is 0.65 J/m², or 21%, higher. The cut's two faces differ, and charge or a field can pass between them through so thin a slab. The work may then depend on its thickness. The rigid cut has no gap, as is usual for a polar cut, whose work may be much lower with a stepped cut in a larger cell than was searched.", "r2SCAN": 3.59, "PBEsol": 3.56, "r2SCAN+rVV10": 3.85}, {"member": "InAs", "note": "From either of two starts, a single point for PBEsol's value kept under half the moments of the state that it repeats, so it may be another magnetic state's. Even in the plane's own cell, the clean faces are a reconstruction that the search found, and which may need heat to form. Relaxed as they were cut, their work without spin is 0.41 J/m², or 16%, higher. The cut's two faces differ, and charge or a field can pass between them through so thin a slab. The work may then depend on its thickness. The rigid cut has no gap, as is usual for a polar cut, whose work may be much lower with a stepped cut in a larger cell than was searched.", "r2SCAN": 2.99, "PBEsol": 2.92, "r2SCAN+rVV10": 3.24}], "agreement": {"margin": 0.03, "all methods": {"on_each_member's_sign": {"agree": 14, "disagree": 0}, "on_each_pair's_order": {"agree": 86, "disagree": 1, "too_close_to_tell": 4}}, "PBEsol against r2SCAN": {"on_each_member's_sign": {"agree": 14, "disagree": 0}, "on_each_pair's_order": {"agree": 87, "disagree": 1, "too_close_to_tell": 3}, "mean_difference": -0.0807, "mean_absolute_difference_as_percent_of_the_mean_size": 2.0, "mean_absolute_difference_in_changes_between_members_as_percent_of_their_mean_size": 3.4}, "r2SCAN+rVV10 against r2SCAN": {"on_each_member's_sign": {"agree": 14, "disagree": 0}, "on_each_pair's_order": {"agree": 90, "disagree": 0, "too_close_to_tell": 1}, "mean_difference": 0.302, "mean_absolute_difference_as_percent_of_the_mean_size": 5.0, "mean_absolute_difference_in_changes_between_members_as_percent_of_their_mean_size": 2.5}}}, {"quantity": "the peak of the rigid traction, in GPa", "methods_and_checks": ["The work of separation is the energy to part the crystal at a cut, per unit area, and so is the sum of the two new faces' energies. The rigid one moves the two sides apart with no atom relaxed, and the traction is its slope with the opening. r²SCAN relaxed a member in VASP 6.6.1 (a patched build), and any other functional is a single point on its structures, strained to its own lattice but for HSE06 and r²SCAN+rVV10. On the cases calculated so far, the main method missed its check against published measurements, most of them taken from abstracts or at second hand: Griffith's toughness was off by 31% (0.18 MPa√m) at the median of 37 measured planes of brittle crystals, and too low in 25, and the order was right in 92% of the pairs whose measurements differ by over 30%. The plane of lowest toughness was one that is seen to cleave most readily in 36 of 47 crystals."], "members": [{"member": "BeSe", "note": "The narrow slab relaxed without the dipole correction, though its faces' levels differ by 2.5 eV. With it its ions would move a little, and those levels with them. The cut's two faces differ, and charge or a field can pass between them through so thin a slab. The work may then depend on its thickness. The rigid cut has no gap, as is usual for a polar cut, whose work may be much lower with a stepped cut in a larger cell than was searched.", "r2SCAN": 33.2, "PBEsol": 32.0, "r2SCAN+rVV10": 33.6}, {"member": "BeTe", "note": "The narrow slab relaxed without the dipole correction, though its faces' levels differ by 2.7 eV. With it its ions would move a little, and those levels with them. Even in the plane's own cell, the clean faces are a reconstruction that the search found, and which may need heat to form. Relaxed as they were cut, their work without spin is 0.61 J/m², or 18%, higher. The cut's two faces differ, and charge or a field can pass between them through so thin a slab. The work may then depend on its thickness. The rigid cut has no gap, as is usual for a polar cut, whose work may be much lower with a stepped cut in a larger cell than was searched.", "r2SCAN": 23.2, "PBEsol": 22.7, "r2SCAN+rVV10": 23.6}, {"member": "BN", "note": "The narrow slab relaxed without the dipole correction, though its faces' levels differ by 1.4 eV. With it its ions would move a little, and those levels with them. The cut's two faces differ, and charge or a field can pass between them through so thin a slab. The work may then depend on its thickness. The rigid cut has no gap, as is usual for a polar cut, whose work may be much lower with a stepped cut in a larger cell than was searched.", "r2SCAN": 187.9, "PBEsol": 178.7, "r2SCAN+rVV10": 188.6}, {"member": "BP", "note": "The narrow slab relaxed without the dipole correction, though its faces' levels differ by 2.0 eV. With it its ions would move a little, and those levels with them. The cut's two faces differ, and charge or a field can pass between them through so thin a slab. The work may then depend on its thickness. The rigid cut has no gap, as is usual for a polar cut, whose work may be much lower with a stepped cut in a larger cell than was searched. The wider slab relaxed without the dipole correction, though its faces' levels differ by 1.6 eV. With it its ions would move a little, and those levels with them.", "r2SCAN": 71.5, "PBEsol": 66.5, "r2SCAN+rVV10": 71.7}, {"member": "AlN", "note": "HSE06 ended with another total moment than r²SCAN's, so its value may be another state's. The narrow slab relaxed without the dipole correction, though its faces' levels differ by 1.8 eV. With it its ions would move a little, and those levels with them. The cut's two faces differ, and charge or a field can pass between them through so thin a slab. The work may then depend on its thickness. The rigid cut has no gap, as is usual for a polar cut, whose work may be much lower with a stepped cut in a larger cell than was searched.", "r2SCAN": 91.8, "PBEsol": 82.8, "r2SCAN+rVV10": 92.2}, {"member": "AlP", "note": "From either of two starts, a single point for PBEsol's value kept under half the moments of the state that it repeats, so it may be another magnetic state's. The narrow slab relaxed without the dipole correction, though its faces' levels differ by 1.8 eV. With it its ions would move a little, and those levels with them. The cut's two faces differ, and charge or a field can pass between them through so thin a slab. The work may then depend on its thickness. The rigid cut has no gap, as is usual for a polar cut, whose work may be much lower with a stepped cut in a larger cell than was searched.", "r2SCAN": 35.0, "PBEsol": 31.8, "r2SCAN+rVV10": 35.3}, {"member": "AlSb", "note": "The narrow slab relaxed without the dipole correction, though its faces' levels differ by 1.6 eV. With it its ions would move a little, and those levels with them. Even in the plane's own cell, the clean faces are a reconstruction that the search found, and which may need heat to form. Relaxed as they were cut, their work without spin is 0.35 J/m², or 12%, higher. The cut's two faces differ, and charge or a field can pass between them through so thin a slab. The work may then depend on its thickness. The rigid cut has no gap, as is usual for a polar cut, whose work may be much lower with a stepped cut in a larger cell than was searched.", "r2SCAN": 20.7, "PBEsol": 19.0, "r2SCAN+rVV10": 21.0}, {"member": "SiC", "note": "The cut's two faces differ, and charge or a field can pass between them through so thin a slab. The work may then depend on its thickness. The rigid cut has no gap, as is usual for a polar cut, whose work may be much lower with a stepped cut in a larger cell than was searched. The grid moves Bader's charges by up to 0.18 e among a slab's like atoms, so their mean is given, and a smaller charge means nothing.", "r2SCAN": 90.3, "PBEsol": 84.8, "r2SCAN+rVV10": 90.9}, {"member": "ZnTe", "note": "The narrow slab relaxed without the dipole correction, though its faces' levels differ by 2.2 eV. With it its ions would move a little, and those levels with them. Even in the plane's own cell, the clean faces are a reconstruction that the search found, and which may need heat to form. Relaxed as they were cut, their work without spin is 0.38 J/m², or 15%, higher. The cut's two faces differ, and charge or a field can pass between them through so thin a slab. The work may then depend on its thickness. The rigid cut has no gap, as is usual for a polar cut, whose work may be much lower with a stepped cut in a larger cell than was searched.", "r2SCAN": 16.1, "PBEsol": 15.7, "r2SCAN+rVV10": 16.7}, {"member": "GaAs", "note": "From either of two starts, a single point for PBEsol's value kept under half the moments of the state that it repeats, so it may be another magnetic state's. The narrow slab relaxed without the dipole correction, though its faces' levels differ by 1.5 eV. With it its ions would move a little, and those levels with them. The cut's two faces differ, and charge or a field can pass between them through so thin a slab. The work may then depend on its thickness. The rigid cut has no gap, as is usual for a polar cut, whose work may be much lower with a stepped cut in a larger cell than was searched.", "r2SCAN": 26.3, "PBEsol": 23.8, "r2SCAN+rVV10": 26.9}, {"member": "CdSe", "note": "From either of two starts, a single point for PBEsol's value kept under half the moments of the state that it repeats, so it may be another magnetic state's. The narrow slab relaxed without the dipole correction, though its faces' levels differ by 2.7 eV. With it its ions would move a little, and those levels with them. The cut's two faces differ, and charge or a field can pass between them through so thin a slab. The work may then depend on its thickness. The rigid cut has no gap, as is usual for a polar cut, whose work may be much lower with a stepped cut in a larger cell than was searched.", "r2SCAN": 16.1, "PBEsol": 15.5, "r2SCAN+rVV10": 16.6}, {"member": "CdTe", "note": "From either of two starts, a single point for PBEsol's value kept under half the moments of the state that it repeats, so it may be another magnetic state's. The narrow slab relaxed without the dipole correction, though its faces' levels differ by 2.0 eV. With it its ions would move a little, and those levels with them. Even in the plane's own cell, the clean faces are a reconstruction that the search found, and which may need heat to form. Relaxed as they were cut, their work without spin is 0.27 J/m², or 13%, higher. The cut's two faces differ, and charge or a field can pass between them through so thin a slab. The work may then depend on its thickness. The rigid cut has no gap, as is usual for a polar cut, whose work may be much lower with a stepped cut in a larger cell than was searched.", "r2SCAN": 12.3, "PBEsol": 12.1, "r2SCAN+rVV10": 12.8}, {"member": "InP", "note": "From either of two starts, a single point for PBEsol's value kept under half the moments of the state that it repeats, so it may be another magnetic state's. Even in the plane's own cell, the clean faces are a reconstruction that the search found, and which may need heat to form. Relaxed as they were cut, their work without spin is 0.65 J/m², or 21%, higher. The cut's two faces differ, and charge or a field can pass between them through so thin a slab. The work may then depend on its thickness. The rigid cut has no gap, as is usual for a polar cut, whose work may be much lower with a stepped cut in a larger cell than was searched.", "r2SCAN": 24.1, "PBEsol": 22.8, "r2SCAN+rVV10": 24.6}, {"member": "InAs", "note": "From either of two starts, a single point for PBEsol's value kept under half the moments of the state that it repeats, so it may be another magnetic state's. Even in the plane's own cell, the clean faces are a reconstruction that the search found, and which may need heat to form. Relaxed as they were cut, their work without spin is 0.41 J/m², or 16%, higher. The cut's two faces differ, and charge or a field can pass between them through so thin a slab. The work may then depend on its thickness. The rigid cut has no gap, as is usual for a polar cut, whose work may be much lower with a stepped cut in a larger cell than was searched.", "r2SCAN": 19.5, "PBEsol": 17.8, "r2SCAN+rVV10": 20.0}], "agreement": {"margin": 0.3, "all methods": {"on_each_member's_sign": {"agree": 14, "disagree": 0}, "on_each_pair's_order": {"agree": 87, "disagree": 1, "too_close_to_tell": 3}}, "PBEsol against r2SCAN": {"on_each_member's_sign": {"agree": 14, "disagree": 0}, "on_each_pair's_order": {"agree": 87, "disagree": 1, "too_close_to_tell": 3}, "mean_difference": -3.0, "mean_absolute_difference_as_percent_of_the_mean_size": 6.3, "mean_absolute_difference_in_changes_between_members_as_percent_of_their_mean_size": 7.1}, "r2SCAN+rVV10 against r2SCAN": {"on_each_member's_sign": {"agree": 14, "disagree": 0}, "on_each_pair's_order": {"agree": 90, "disagree": 0, "too_close_to_tell": 1}, "mean_difference": 0.464, "mean_absolute_difference_as_percent_of_the_mean_size": 1.0, "mean_absolute_difference_in_changes_between_members_as_percent_of_their_mean_size": 0.3}}}, {"quantity": "Griffith's toughness at its least, in MPa√m", "methods_and_checks": ["The work of separation is the energy to part the crystal at a cut, per unit area, and so is the sum of the two new faces' energies. The rigid one moves the two sides apart with no atom relaxed, and the traction is its slope with the opening. r²SCAN relaxed a member in VASP 6.6.1 (a patched build), and any other functional is a single point on its structures, strained to its own lattice but for HSE06 and r²SCAN+rVV10. On the cases calculated so far, the main method missed its check against published measurements, most of them taken from abstracts or at second hand: Griffith's toughness was off by 31% (0.18 MPa√m) at the median of 37 measured planes of brittle crystals, and too low in 25, and the order was right in 92% of the pairs whose measurements differ by over 30%. The plane of lowest toughness was one that is seen to cleave most readily in 36 of 47 crystals."], "members": [{"member": "BeSe", "note": "The narrow slab relaxed without the dipole correction, though its faces' levels differ by 2.5 eV. With it its ions would move a little, and those levels with them. The cut's two faces differ, and charge or a field can pass between them through so thin a slab. The work may then depend on its thickness. The rigid cut has no gap, as is usual for a polar cut, whose work may be much lower with a stepped cut in a larger cell than was searched.", "r2SCAN": 0.5}, {"member": "BeTe", "note": "The narrow slab relaxed without the dipole correction, though its faces' levels differ by 2.7 eV. With it its ions would move a little, and those levels with them. Even in the plane's own cell, the clean faces are a reconstruction that the search found, and which may need heat to form. Relaxed as they were cut, their work without spin is 0.61 J/m², or 18%, higher. The cut's two faces differ, and charge or a field can pass between them through so thin a slab. The work may then depend on its thickness. The rigid cut has no gap, as is usual for a polar cut, whose work may be much lower with a stepped cut in a larger cell than was searched.", "r2SCAN": 0.392}, {"member": "BN", "note": "The narrow slab relaxed without the dipole correction, though its faces' levels differ by 1.4 eV. With it its ions would move a little, and those levels with them. The cut's two faces differ, and charge or a field can pass between them through so thin a slab. The work may then depend on its thickness. The rigid cut has no gap, as is usual for a polar cut, whose work may be much lower with a stepped cut in a larger cell than was searched.", "r2SCAN": 2.89}, {"member": "BP", "note": "The narrow slab relaxed without the dipole correction, though its faces' levels differ by 2.0 eV. With it its ions would move a little, and those levels with them. The cut's two faces differ, and charge or a field can pass between them through so thin a slab. The work may then depend on its thickness. The rigid cut has no gap, as is usual for a polar cut, whose work may be much lower with a stepped cut in a larger cell than was searched. The wider slab relaxed without the dipole correction, though its faces' levels differ by 1.6 eV. With it its ions would move a little, and those levels with them.", "r2SCAN": 1.36}, {"member": "AlN", "note": "HSE06 ended with another total moment than r²SCAN's, so its value may be another state's. The narrow slab relaxed without the dipole correction, though its faces' levels differ by 1.8 eV. With it its ions would move a little, and those levels with them. The cut's two faces differ, and charge or a field can pass between them through so thin a slab. The work may then depend on its thickness. The rigid cut has no gap, as is usual for a polar cut, whose work may be much lower with a stepped cut in a larger cell than was searched.", "r2SCAN": 1.57}, {"member": "AlP", "note": "From either of two starts, a single point for PBEsol's value kept under half the moments of the state that it repeats, so it may be another magnetic state's. The narrow slab relaxed without the dipole correction, though its faces' levels differ by 1.8 eV. With it its ions would move a little, and those levels with them. The cut's two faces differ, and charge or a field can pass between them through so thin a slab. The work may then depend on its thickness. The rigid cut has no gap, as is usual for a polar cut, whose work may be much lower with a stepped cut in a larger cell than was searched.", "r2SCAN": 0.63}, {"member": "AlSb", "note": "The narrow slab relaxed without the dipole correction, though its faces' levels differ by 1.6 eV. With it its ions would move a little, and those levels with them. Even in the plane's own cell, the clean faces are a reconstruction that the search found, and which may need heat to form. Relaxed as they were cut, their work without spin is 0.35 J/m², or 12%, higher. The cut's two faces differ, and charge or a field can pass between them through so thin a slab. The work may then depend on its thickness. The rigid cut has no gap, as is usual for a polar cut, whose work may be much lower with a stepped cut in a larger cell than was searched.", "r2SCAN": 0.38}, {"member": "SiC", "note": "The cut's two faces differ, and charge or a field can pass between them through so thin a slab. The work may then depend on its thickness. The rigid cut has no gap, as is usual for a polar cut, whose work may be much lower with a stepped cut in a larger cell than was searched. The grid moves Bader's charges by up to 0.18 e among a slab's like atoms, so their mean is given, and a smaller charge means nothing.", "r2SCAN": 1.77}, {"member": "ZnTe", "note": "The narrow slab relaxed without the dipole correction, though its faces' levels differ by 2.2 eV. With it its ions would move a little, and those levels with them. Even in the plane's own cell, the clean faces are a reconstruction that the search found, and which may need heat to form. Relaxed as they were cut, their work without spin is 0.38 J/m², or 15%, higher. The cut's two faces differ, and charge or a field can pass between them through so thin a slab. The work may then depend on its thickness. The rigid cut has no gap, as is usual for a polar cut, whose work may be much lower with a stepped cut in a larger cell than was searched.", "r2SCAN": 0.245}, {"member": "GaAs", "note": "From either of two starts, a single point for PBEsol's value kept under half the moments of the state that it repeats, so it may be another magnetic state's. The narrow slab relaxed without the dipole correction, though its faces' levels differ by 1.5 eV. With it its ions would move a little, and those levels with them. The cut's two faces differ, and charge or a field can pass between them through so thin a slab. The work may then depend on its thickness. The rigid cut has no gap, as is usual for a polar cut, whose work may be much lower with a stepped cut in a larger cell than was searched.", "r2SCAN": 0.47}, {"member": "CdSe", "note": "From either of two starts, a single point for PBEsol's value kept under half the moments of the state that it repeats, so it may be another magnetic state's. The narrow slab relaxed without the dipole correction, though its faces' levels differ by 2.7 eV. With it its ions would move a little, and those levels with them. The cut's two faces differ, and charge or a field can pass between them through so thin a slab. The work may then depend on its thickness. The rigid cut has no gap, as is usual for a polar cut, whose work may be much lower with a stepped cut in a larger cell than was searched.", "r2SCAN": 0.202}, {"member": "CdTe", "note": "From either of two starts, a single point for PBEsol's value kept under half the moments of the state that it repeats, so it may be another magnetic state's. The narrow slab relaxed without the dipole correction, though its faces' levels differ by 2.0 eV. With it its ions would move a little, and those levels with them. Even in the plane's own cell, the clean faces are a reconstruction that the search found, and which may need heat to form. Relaxed as they were cut, their work without spin is 0.27 J/m², or 13%, higher. The cut's two faces differ, and charge or a field can pass between them through so thin a slab. The work may then depend on its thickness. The rigid cut has no gap, as is usual for a polar cut, whose work may be much lower with a stepped cut in a larger cell than was searched.", "r2SCAN": 0.167}, {"member": "InP", "note": "From either of two starts, a single point for PBEsol's value kept under half the moments of the state that it repeats, so it may be another magnetic state's. Even in the plane's own cell, the clean faces are a reconstruction that the search found, and which may need heat to form. Relaxed as they were cut, their work without spin is 0.65 J/m², or 21%, higher. The cut's two faces differ, and charge or a field can pass between them through so thin a slab. The work may then depend on its thickness. The rigid cut has no gap, as is usual for a polar cut, whose work may be much lower with a stepped cut in a larger cell than was searched.", "r2SCAN": 0.413}, {"member": "InAs", "note": "From either of two starts, a single point for PBEsol's value kept under half the moments of the state that it repeats, so it may be another magnetic state's. Even in the plane's own cell, the clean faces are a reconstruction that the search found, and which may need heat to form. Relaxed as they were cut, their work without spin is 0.41 J/m², or 16%, higher. The cut's two faces differ, and charge or a field can pass between them through so thin a slab. The work may then depend on its thickness. The rigid cut has no gap, as is usual for a polar cut, whose work may be much lower with a stepped cut in a larger cell than was searched.", "r2SCAN": 0.333}]}]}